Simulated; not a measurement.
{"property": "local vibrational modes of a defect", "host": "monoclinic ZrO₂", "formula": "ZrO2", "defect": "C on a site of O paired with C on a site of O", "symbol": "C_O–C_O", "charge": "+4", "space_group_of_the_host": "P2_1/c", "series": ["Local modes of C on a site of O paired with another defect, in monoclinic ZrO₂", "Local modes of C_O–C_O in monoclinic ZrO₂, by charge", "Local modes of C_O–C_O(+4) across hosts"], "method": "Every value is calculated by DFT, and not measured, in the plane-wave PAW program VASP 6.6.1, and is in the meta-GGA r²SCAN unless it's under another method's name. The cell has 72 sites, on the lattice of r²SCAN in our DFT code, with one mean-value k-point, a cutoff of 500 eV and the PAW files C_GW_new, O_GW_new and Zr_sv_GW. Its charge has a uniform background, and its forces no correction for that. Each run began with a rough one in PBEsol, from neutral atoms, whose mismatch in charge can set off a BRMIX warning there. The form and spin that it starts from were the lowest at this charge in HSE06, in a search of many sites, shapes and spins in our DFT code, on an earlier build, in which this charge is stable for some Fermi levels. That leaves out states whose carrier spreads into the host's bands. Such a search misses a lower form in about 4% of cases. r²SCAN relaxed that start, and moved each light atom (C#2 and C#1) by ±0.02 Å along three axes. The other force constants began as the perfect supercell's in r²SCAN, with guessed springs for new bonds. Those that a local mode needs were then calculated, by further moves along it, until at least 95% of it lay along calculated moves. That analysis is by our own code. To compare methods, the screened hybrid HSE06 and the GGAs PBEsol and RPBE were each set to relax the defect in that cell, and to move it there along the highest of those modes, up to three (only the highest of a degenerate set), allowing for a small change in their shape. All keep that one lattice. Each method's own would change its values. There is no dispersion term, spin–orbit coupling, temperature or zero-point expansion of the lattice.", "lab_check": "For modes of heavier atoms, r²SCAN passed a check against 45 measured lines in semiconductors, with none in an oxide. It found no mode for one. Its harmonic values of the rest were 2.0% off on average and 9% at worst, and its changes between defects in one host were 8% off, with the right sign in 269 of the 270 that were over 3%. HSE06 was about 2% off, and PBEsol and RPBE 3 to 4% too low. Over both H and heavier atoms, 45 isotope shifts were 4.6% off. Most of the measured lines were read in abstracts, reviews and tables, and no mode in a gap of the host's bands was among them.", "known_error": "In 95 defects in oxides, nitrides and other crystals with wide gaps, a cell of about twice this size changed local modes by 0.5% on average and 2.6% at most, but for one that relaxed otherwise. A 2×2×2 k-mesh changed those of about 120 defects by 0.2% on average and 3% at most. Harder PAW files at 950 eV changed 115 defects' modes by 0.5% on average and 7% at most. Moving every atom changed three defects' by at most 0.2%. A mode near a band's edge can count as local in one cell and not in another, and one can be missed if it's weakly localised, above all in a gap, or if it lies mostly on a displaced neighbour. Under 1,000 cm⁻¹ HSE06's values, which come from its forces, are now and then rough. ", "definitions": "A local mode here lies outside the perfect crystal's phonon bands (over 1% above their top, or in a gap and 2.5% clear of them), and has at least 30% of its kinetic energy on the light atoms and their neighbours. The defect's other atoms may have modes of their own, which are given apart, and only where they were calculated and lie over 2% above the bands. The point group is that of the atoms within about 3 Å of the defect, to 0.05 Å. Modes that it makes degenerate are given as one, at their mean, since the cell's shape and its k-points can split them, and can lower the point group too. Wavenumbers are harmonic unless they're called anharmonic, and are for each element's commonest isotope. Whether a mode shows in infrared absorption or Raman scattering isn't calculated. A light atom's force constants and own wavenumbers are with every other atom held, along its three principal axes, and aren't lines of a spectrum. Its quartiles are those of the wavenumbers among which its kinetic energy along that axis is shared once all atoms move. Inside the host's bands these are rough, since they rest mostly on the perfect crystal's force constants, and are no sharp lines. A small v is a vacancy.", "structure_in_r²SCAN": {"shape": "One C lies between the sites, with 1 C at 1.34 Å, 4 Zr at 2.26 to 2.69 Å and 5 O at 2.41 to 2.74 Å. One C lies between the sites, with 1 C at 1.34 Å, 2 O at 1.37 to 1.38 Å and 3 Zr at 2.45 to 2.72 Å. A 3-fold site of O is empty, 1.31 Å from the C and 2.27 Å from the C. A 3-fold site of O is empty, 1.70 Å from the C and 2.42 Å from the C. The two empty sites are 2.80 Å apart. Those two atoms are 1.34 Å apart.", "point_group": "C1", "atoms_Å": {"C#1": "0.000 0.000 0.000", "C#2": "-0.203 -1.271 -0.364", "O#3": "-0.182 -1.747 -1.652", "O#4": "-0.471 -2.314 0.498", "Zr#5": "1.213 1.643 0.962", "Zr#6": "1.778 -0.649 -1.657", "Zr#7": "-2.044 -1.024 1.394", "O#8": "-2.654 0.429 0.037", "Zr#9": "-1.472 1.928 -1.170", "Zr#10": "-1.525 -3.480 -1.256", "O#11": "-0.581 2.580 0.677", "O#12": "2.699 0.472 -0.090"}, "largest_force_left_eV/Å": 0.01}, "electrons_in_r²SCAN": {"net_spin_μB": 0, "least_gap_within_one_spin_at_the_k_point_eV": 3.19, "energies_of_other_net_spins_above_it_unrelaxed_eV": {"2 μB": 2.87}}, "top_of_the_host's_phonon_bands_in_r²SCAN": "806 cm⁻¹, from the force constants of a perfect cell of 144 sites. Those lack the long-range field of the longest longitudinal optical waves, which may lie higher, or in a gap. Without that field a gap among the optical bands can also close, and a mode in it then isn't listed.", "local_modes": [{"r²SCAN_wavenumber_cm⁻¹": 1549, "degeneracy": 1, "lies": "92% above the host's phonon bands", "motion": "It's shared by C#1 and C#2.", "shares_of_its_kinetic_energy": {"C#2": 0.53, "C#1": 0.46}, "moves_for_a_longest_of_1": {"C#1": "0.17 0.88 0.26", "C#2": "-0.17 -0.95 -0.27", "O#3": "0.01 0.04 0.03", "O#4": "0.00 0.05 -0.01"}, "changes_of_bonds_with_those_moves": {"C#1–C#2": 1.93, "C#2–O#3": -0.62, "C#2–O#4": -0.62, "C#2–Zr#6": 0.23, "C#2–Zr#7": 0.15, "C#2–Zr#10": -0.95, "C#1–Zr#5": -0.84, "C#1–O#3": 0.78, "C#1–O#4": 0.77, "C#1–Zr#6": 0.28, "C#1–Zr#7": 0.33, "C#1–Zr#9": -0.42, "C#1–O#11": -0.89, "C#1–O#12": -0.33}, "isotopes_in_r²SCAN": [{"change": "¹³C in place of ¹²C at C#2 and C#1", "wavenumber_cm⁻¹": 1489, "shift_cm⁻¹": -60.4}], "by_method_cm⁻¹": {"r²SCAN": 1549, "HSE06": 1578, "PBEsol": 1520, "RPBE": 1523}, "methods'_range_as_%_of_their_mean": 3.7}, {"r²SCAN_wavenumber_cm⁻¹": 1056, "degeneracy": 1, "lies": "31% above the host's phonon bands", "shares_of_its_kinetic_energy": {"C#2": 0.72, "O#3": 0.14, "O#4": 0.1}, "moves_for_a_longest_of_1": {"C#1": "0.04 0.04 -0.12", "C#2": "-0.26 -0.22 0.94", "O#3": "0.01 -0.08 -0.37", "O#4": "0.04 0.22 -0.24"}, "changes_of_bonds_with_those_moves": {"C#2–O#3": 1.19, "C#2–O#4": -1.13, "C#2–Zr#6": 0.78, "C#2–Zr#7": -0.83, "C#1–O#3": 0.26, "C#1–O#4": -0.2}, "isotopes_in_r²SCAN": [{"change": "¹³C in place of ¹²C at C#2 and C#1", "wavenumber_cm⁻¹": 1026, "shift_cm⁻¹": -30.0}], "by_method_cm⁻¹": {"r²SCAN": 1056, "HSE06": 1123, "PBEsol": 1058, "RPBE": 1039}, "methods'_range_as_%_of_their_mean": 7.9}, {"r²SCAN_wavenumber_cm⁻¹": 946, "degeneracy": 1, "lies": "17% above the host's phonon bands", "shares_of_its_kinetic_energy": {"O#3": 0.28, "O#4": 0.27, "C#1": 0.26, "C#2": 0.17}, "moves_for_a_longest_of_1": {"C#1": "0.24 0.91 0.34", "C#2": "0.15 0.77 0.15", "O#3": "-0.08 -0.42 -0.78", "O#4": "-0.09 -0.74 0.47", "O#8": "-0.06 0.00 0.00"}, "changes_of_bonds_with_those_moves": {"C#1–C#2": 0.2, "C#2–O#3": 1.28, "C#2–O#4": 1.39, "C#2–Zr#6": -0.25, "C#2–Zr#10": 0.77, "C#1–Zr#5": -0.98, "C#1–O#3": 1.76, "C#1–O#4": 1.67, "C#1–Zr#6": 0.27, "C#1–Zr#7": 0.34, "C#1–O#8": 0.15, "C#1–Zr#9": -0.38, "C#1–O#11": -0.9, "C#1–O#12": -0.35}, "isotopes_in_r²SCAN": [{"change": "¹³C in place of ¹²C at C#2 and C#1", "wavenumber_cm⁻¹": 930, "shift_cm⁻¹": -15.4}], "by_method_cm⁻¹": {"r²SCAN": 946, "HSE06": 980, "PBEsol": 936, "RPBE": 928}, "methods'_range_as_%_of_their_mean": 5.5}], "light_atoms_in_r²SCAN": [{"atom": "C#2", "neighbours_Å": {"C#1": 1.338, "O#3": 1.373, "O#4": 1.38, "Zr#6": 2.447, "Zr#7": 2.558, "Zr#10": 2.724}, "principal_axes": [{"axis": "0.17 0.95 0.27", "force_constant_eV/Å²": 65.6, "own_wavenumber_cm⁻¹": 1219, "quartiles_cm⁻¹": [660, 1550, 1550]}, {"axis": "0.36 0.19 -0.91", "force_constant_eV/Å²": 37.8, "own_wavenumber_cm⁻¹": 925, "quartiles_cm⁻¹": [770, 1060, 1060]}, {"axis": "0.92 -0.25 0.31", "force_constant_eV/Å²": 20.3, "own_wavenumber_cm⁻¹": 679, "quartiles_cm⁻¹": [560, 770, 780]}]}, {"atom": "C#1", "neighbours_Å": {"C#2": 1.338, "Zr#5": 2.257, "O#3": 2.411, "O#4": 2.413, "Zr#6": 2.516, "Zr#7": 2.678, "O#8": 2.689, "Zr#9": 2.693, "O#11": 2.729, "O#12": 2.741}, "principal_axes": [{"axis": "-0.20 -0.94 -0.29", "force_constant_eV/Å²": 61.9, "own_wavenumber_cm⁻¹": 1184, "quartiles_cm⁻¹": [730, 950, 1550]}, {"axis": "-0.23 -0.25 0.94", "force_constant_eV/Å²": 10.3, "own_wavenumber_cm⁻¹": 482, "quartiles_cm⁻¹": [240, 410, 670]}, {"axis": "-0.95 0.25 -0.16", "force_constant_eV/Å²": 9.12, "own_wavenumber_cm⁻¹": 455, "quartiles_cm⁻¹": [320, 420, 510]}]}], "bonds_by_method_Å": {"C#1–C#2": {"r²SCAN": 1.338, "HSE06": 1.338, "PBEsol": 1.348, "RPBE": 1.347}}, "host_crystal": {"primitive_cell_Å": ["5.1534 0.0000 -0.0098", "0.0000 5.2249 0.0000", "-0.8617 0.0000 5.2606"], "supercell_matrices": {"72 sites": [[-1, 1, 1], [-1, -1, 1], [1, 0, 2]]}}, "run_times": ["r²SCAN relaxation, force constants and local modes, in VASP, in the small cell (72 atoms): 2,490 s on 16 vCPUs (Intel Xeon).", "HSE06 relaxation and displacements, in VASP, in the small cell (72 atoms): 3,367 s on 32 vCPUs (AMD EPYC).", "PBEsol relaxation and displacements, in VASP, in the small cell (72 atoms): 651 s on 16 vCPUs (AMD EPYC).", "RPBE relaxation and displacements, in VASP, in the small cell (72 atoms): 712 s on 16 vCPUs (AMD EPYC).", "r²SCAN single point at another spin, in VASP, in the small cell (72 atoms): 200 s on 16 vCPUs (AMD EPYC)."]}